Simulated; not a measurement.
{"formula": "SrAl2Te4", "space_group": "P4/nbm", "property": "orbital make-up of the electronic states", "method": {"name": "r²SCAN+rVV10, with Löwdin's projections of the states", "program": "our DFT code", "known_error": "In our tests on 61 crystals, our DFT code and VASP agreed within 0.05 eV on a centre and 1 point on a share nine times in ten, but another choice of orbitals often changes a share by 10 to 60% of itself, and typically moves a centre by 0.1 eV, or by 0.3 for an early metal's d and 0.7 for a metal's p."}, "notes": ["Our DFT code projects the states on free atoms' orbitals, made orthogonal by Löwdin's method, and our own script averages over energy, so counts and shares are approximate.", "A shell's centre is the mean energy of the middle 80% of its filled states, over all its element's atoms, and its marks are the means around their 10% and 90% points. Its count includes its share of the bonds, so a formally empty shell has one too.", "Energies are from the valence-band top, and states are counted down to −17 eV. A shell may have gaps between its marks, so its centre is a mean and needn't be a level. Weight in a distant band can pull a mark far out, and the centre too.", "The shares of the highest filled and the lowest empty state are means over any states that are degenerate with them. Those within 0.3 eV can differ, since a flatter band nearby can outweigh that state.", "The empty d shell of Sr is projected on for the shares, and not for the counts.", "The d shell of Sr is wide enough to take in part of the neighbours' states, so its weight in the filled states can be too high.", "These states are calculated without spin–orbit coupling, which would split Te 5p.", "The remaining notes are on the crystal's structure and ground state.", "The gap in r²SCAN+rVV10 is typically 20 to 30% too narrow, by our tests.", "With spin–orbit coupling a gap in r²SCAN+rVV10 is usually too narrow, so it needn't be nearer the real one than the gap without."], "caution": "Some of these results are doubtful; see the notes after them.", "values": {"filled_shells": {"Al 3p": {"electrons_per_atom": 1.8, "centre_eV": null, "lower_mark_eV": null, "upper_mark_eV": -1.2}, "Te 5s": {"electrons_per_atom": 1.7, "centre_eV": -10.39, "lower_mark_eV": -11.3, "upper_mark_eV": -6.3}, "Te 5p": {"electrons_per_atom": 4.6, "centre_eV": -1.85, "lower_mark_eV": -4.3, "upper_mark_eV": -0.5}}, "shares_within_0.3_eV_of_the_valence_band_top_percent": {"Te 5p": 91, "Al 3p": 4, "Sr 4d": 3, "Te 5s": 1, "the rest": 2}, "shares_within_0.3_eV_of_the_conduction_band_bottom_percent": {"Te 5p": 25, "Sr 4d": 15, "Al 3p": 2, "Te 5s": 1, "the rest": 57}, "shares_of_the_highest_filled_state_percent": {"Te 5p": 95, "Sr 4d": 2, "Al 3p": 1, "Te 5s": 1, "the rest": 1}, "shares_of_the_lowest_empty_state_percent": {"Te 5p": 24, "Sr 4d": 15, "Te 5s": 1, "the rest": 61}}, "structure": {"origin_choice": 2, "cell": {"a": 8.291, "c": 6.71}, "sites": [["Sr", "2a", 0.25, 0.25, 0], ["Al", "2c", 0.75, 0.25, 0], ["Al", "2d", 0.75, 0.25, 0.5], ["Te", "8m", 0.077, 0.923, 0.2495]], "relaxed_in": "r²SCAN+rVV10", "starting_structure": "a guess, made by putting other elements into another crystal's structure, and relaxing or resizing it with learned potentials"}, "ground_state": {"method": "r²SCAN+rVV10", "program": "our DFT code", "energy_above_hull_meV_per_atom": 0, "magnetic_order": "none"}, "notes_on_the_results": {"notes": ["Part of Al 3p lies far down, among the s bands, which pull its lower mark down to −10.7 eV, and can pull its centre too, which comes out at −4.74 eV, so neither is given as a value.", "The rest of the states lies in shells that aren't named, such as most elements' outer s, or in no orbital, as between the atoms. At the conduction-band bottom it is so large that the named shells are a poor description. Most metals' empty p shells aren't projected on, so their neighbours' counts and shares take in part of that weight."]}, "run_times": {"this_property": ["Our DFT code, r²SCAN+rVV10 single point with density of states, 2 runs (14 atoms, 36 k-points, 441-point k-mesh for the density of states): 21 to 26 s each on 16 vCPUs (AMD EPYC).", "Of these, the runs added for the analysis of the shells (methods run: r²SCAN+rVV10) used 6.9 vCPU-minutes.", "Of these, the runs added for the analysis of the band edges (methods run: r²SCAN+rVV10) used 5.6 vCPU-minutes.", "A calculation may also rest on runs that weren't added for it."]}}